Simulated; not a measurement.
{"material": "a (111) superlattice of perovskite SrTiO₃ and LaScO₃, with 3 and 1 planes of cations in turn, stress-free", "wanted": "its energy against competing phases", "series": ["a (111) superlattice of perovskite SrTiO₃ and another oxide, with 3 and 1 planes of cations in turn, stress-free: that oxide changes", "a (111) superlattice of perovskite SrTiO₃ and LaScO₃, stress-free: the number of planes of each changes"], "method": "Plane-wave PAW DFT in VASP 6.6.1 (a patched build, r10), at 0 K and without spin, in a neutral periodic cell, Sr₆La₂Ti₆Sc₂O₂₄. It has a cutoff of 600 eV, mostly the GW potentials, a correction for Pulay stress, and 8 k-points, moved a quarter of a step off Γ. The learned potential PET-MAD searched for distortions from 34 shaken starts, and PBEsol relaxed its lowest 3 minima and went on from the lowest. Each functional relaxed the atoms and the lattice itself, and went on downhill wherever a vibration at Γ was unstable, alone or with a strain, whose stiffness was taken from the learned potential. So only distortions with this cell's period were tried. Each other phase has its own search and relaxations, in a cell and on a k-mesh of its own. HSE06's energies are for the r²SCAN+rVV10 structures, as PBEsol's on a fine k-mesh plus the hybrid's change from it on a coarse one.", "definitions": "A formula unit is that of the undoped host, SrTiO₃, with its share of any added or missing atoms. Energies have no zero-point or thermal part, and no surfaces. A cell's framework is the bonds of the cations on Ti's sites, up to 1.3 times each one's mean length. The cell counts as its phase while it keeps most of the ideal framework's bonds, gains few others, and keeps roughly its shape, so it may be tilted, distorted, or rebuilt around a dopant. Coordinations are Hoppe's effective ones. Other compounds of these elements, which weren't tried, may lie lower.", "known_errors": ["These energies have no check against measurements for such oxides.", "No superlattice has a check against measurements.", "In four cases, finer k-meshes moved these energies by up to 1.5 meV per formula unit (6% of that difference), and HSE06's by up to 4 meV (1% of that one).", "The learned potential slightly favours polar forms. Of the first 135 cells that were searched again from another seed, two ended lower, by 1 and 4 meV per formula unit. "], "a_formula_unit_could_split_into": {"perovskite SrTiO₃": 0.75, "perovskite LaScO₃": 0.25}, "its energy over the compounds into which it could split, in meV per formula unit": {"r²SCAN+rVV10": 23.5, "PBEsol": 22.8, "LDA": 23.2, "HSE06": 25.3, "methods_agree_on_the_sign": "yes"}, "each_phase_in_r²SCAN+rVV10": {"perovskite": {"space_group": "P1", "a_b_c_A": [3.938, 3.944, 3.923], "volume_per_formula_unit_A3": 60.92, "mean_bond_A_and_coordination": {"Sr": [2.721, 10.4], "La": [2.611, 8.6], "Ti": [1.953, 5.8], "Sc": [2.064, 6.0]}, "framework's_bonds": {"ideal": 48, "lost": 0, "new": 0}, "largest_shift_from_an_ideal_site_A": 0.42, "HSE06_gap_eV": 4.14}, "perovskite SrTiO₃": {"space_group": "Cc", "a_b_c_A": [3.899, 3.899, 3.894], "volume_per_formula_unit_A3": 59.2, "mean_bond_A_and_coordination": {"Sr": [2.743, 11.7], "Ti": [1.949, 5.9]}, "framework's_bonds": {"ideal": 24, "lost": 0, "new": 0}, "largest_shift_from_an_ideal_site_A": 0.13, "HSE06_gap_eV": 3.49}, "perovskite LaScO₃": {"space_group": "Pnma", "a_b_c_A": [4.045, 4.045, 4.036], "volume_per_formula_unit_A3": 66.01, "mean_bond_A_and_coordination": {"La": [2.518, 6.6], "Sc": [2.098, 6.0]}, "framework's_bonds": {"ideal": 24, "lost": 0, "new": 0}, "largest_shift_from_an_ideal_site_A": 0.58, "HSE06_gap_eV": 5.87}}, "run_times": ["a search with the learned potential PET-MAD, 3 runs (20 to 40 atoms): 70 to 362 s each on 16 vCPUs (AMD EPYC).", "PBEsol relaxation in VASP, 4 runs (40 atoms): 193 to 755 s each on 32 vCPUs (AMD EPYC, Intel Xeon).", "PBEsol forces on displaced atoms in VASP, 13 runs (40 atoms): 1,315 to 2,669 s each on 32 vCPUs (AMD EPYC, Intel Xeon).", "r²SCAN+rVV10 relaxation in VASP, 3 runs (40 atoms): 916 to 1,367 s each on 32 vCPUs (AMD EPYC, Intel Xeon).", "PBEsol permittivity and Born charges by perturbation theory in VASP, 2 runs (40 atoms): 2,103 to 2,270 s each on 32 vCPUs (AMD EPYC).", "r²SCAN+rVV10 forces on displaced atoms in VASP, 10 runs (40 atoms): 1,139 to 1,710 s each on 32 vCPUs (AMD EPYC, Intel Xeon).", "r²SCAN+rVV10 relaxation under constant forces in VASP, 5 runs (40 atoms): 576 to 1,730 s each on 32 vCPUs (AMD EPYC, Intel Xeon).", "r²SCAN+rVV10 levels on a fine mesh in VASP (40 atoms): 1,271 s on 32 vCPUs (AMD EPYC).", "PBEsol relaxation under constant forces in VASP, 2 runs (40 atoms): 554 to 762 s each on 32 vCPUs (AMD EPYC).", "PBEsol levels on a fine mesh in VASP, 2 runs (40 atoms): 593 to 644 s each on 32 vCPUs (Intel Xeon).", "LDA relaxation in VASP (40 atoms): 524 s on 32 vCPUs (AMD EPYC).", "LDA forces on displaced atoms in VASP, 4 runs (40 atoms): 333 to 1,690 s each on 32 vCPUs (AMD EPYC).", "LDA permittivity and Born charges by perturbation theory in VASP (40 atoms): 1,487 s on 32 vCPUs (AMD EPYC).", "LDA relaxation under constant forces in VASP, 2 runs (40 atoms): 555 to 639 s each on 32 vCPUs (AMD EPYC).", "LDA levels on a fine mesh in VASP (40 atoms): 800 s on 32 vCPUs (AMD EPYC).", "HSE06 single point in VASP, 3 runs (20 to 40 atoms): 371 to 1,137 s each on 32 vCPUs (AMD EPYC).", "dielectric-dependent hybrid single point in VASP (40 atoms): 1,034 s on 32 vCPUs (AMD EPYC).", "PBEsol relaxation in VASP, 4 runs (20 atoms): 125 to 726 s each on 16 vCPUs (AMD EPYC).", "PBEsol forces on displaced atoms in VASP, 4 runs (20 atoms): 819 to 1,289 s each on 16 vCPUs (AMD EPYC).", "r²SCAN+rVV10 relaxation in VASP, 3 runs (20 atoms): 293 to 1,237 s each on 16 vCPUs (AMD EPYC, Intel Xeon).", "PBEsol permittivity and Born charges by perturbation theory in VASP, 2 runs (20 atoms): 1,308 to 2,696 s each on 16 vCPUs (AMD EPYC).", "r²SCAN+rVV10 forces on displaced atoms in VASP, 5 runs (20 atoms): 593 to 1,093 s each on 16 vCPUs (AMD EPYC, Intel Xeon).", "LDA relaxation in VASP, 2 runs (20 atoms): 294 to 856 s each on 16 vCPUs (AMD EPYC).", "LDA forces on displaced atoms in VASP, 3 runs (20 atoms): 135 to 513 s each on 16 vCPUs (AMD EPYC).", "PBEsol levels on a fine mesh in VASP, 2 runs (20 atoms): 169 to 176 s each on 16 vCPUs (AMD EPYC)."]}